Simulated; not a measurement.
{"material": "C2/c Al₂Ge₂O₇(11-1) on Pm-3m CsAu(110)", "family": "junctions of semiconductors and insulators", "design": {"substrate": "CsAu", "film": "Al2Ge2O7", "fit": 1}, "method": "One abrupt interface between two stoichiometric slabs in vacuum, at 0 K, with the film strained to the substrate. Indices are on the axes of each space group's standard setting. Each crystal was relaxed beforehand in r²SCAN+rVV10 in VASP. The learned potential PET-MAD ranked its faces and endings, and with D3 chose the arrangement, and but for magnetic metals and some other magnets set the film's thinning and inner displacements and each slab's far face, which DFT holds as they are. r²SCAN+rVV10 in our DFT code (PAW, 480 eV, dipole correction) relaxed up to 6 Å on each side of the interface, and the same atoms of each slab alone, for up to three pairs of endings. The values are those of the pair with the highest work of separation less the cost of its two cuts, which is the potential's less what the bare slabs gain in DFT. Band edges are those of the unstrained bulk crystals in HSE06, plus any spin–orbit shift from r²SCAN in VASP, lined up by the atoms' potentials in each slab's middle, and followed to the interface along any field there.", "check_against_measurements": {"summary": "The valence offsets were compared with published measurements on 103 pairs, whatever face was measured, and the conduction offsets on 40, many of them derived from measured gaps. They were 0.91 and 0.93 eV off (root mean square). Half of the valence offsets were within 0.38 eV, but 19 missed by over 1 eV, and the worst by 3.9 eV. Sorted afterwards, those with a face that is said to be made neutral by a partly filled plane, or with a warning of a field, did no better than predicting no change, and those with a gap of over 6 eV were about 1.2 eV off. The work and the dipole are unchecked. About a fifth of the library was added after this comparison: most of its magnets, ordered alloys and semimetals, every crystal of over 24 atoms, and those with Pr, Nd or a noble gas.", "properties": {"valence offset": {"bar": "missed, with a mean error in a change of 0.92 eV, against a bar of 0.35 and 1.76 for predicting no change", "least_change_taken_as_resolved": "0.95 eV"}, "conduction offset": {"bar": "missed, with a mean error in a change of 0.70 eV, against a bar of 0.35 and 1.42 for predicting no change", "least_change_taken_as_resolved": "0.95 eV"}}}, "warnings": ["Nothing tests how far the two crystals would react in time, or whether this interface could be grown. Other faces, endings or oxygen contents can give very different values."], "caution": "Some of these results are doubtful; see the notes after them.", "substrate": {"formula": "CsAu", "space_group": "Pm-3m", "lattice_lengths_A": [4.21, 4.21, 4.21], "face": "(110)", "cells_in_the_ending": 1, "outer_planes_before_relaxing": "CsAu, CsAu at 3.0 Å", "on_the_relaxed_bare_face": "each element's outermost atom lies at a depth of 0.0 Å for Cs and 0.2 Å for Au", "hse06_gap_eV": 1.07, "r2scan_rvv10_gap_without_spin_orbit_coupling_eV": 1.21, "spin_orbit_coupling_included": true, "bare_ionisation_energy_eV": 3.42, "bare_electron_affinity_eV": 2.35}, "film": {"formula": "Al2Ge2O7", "space_group": "C2/c", "lattice_lengths_A": [7.105, 7.725, 9.703], "face": "(11-1)", "cells_in_the_ending": 1, "outer_planes_before_relaxing": "AlO₃, AlO at 0.7 Å, Ge₂ at 1.2 Å, O₃ at 1.8 Å", "on_the_relaxed_bare_face": "each element's outermost atom lies at a depth of 0.0 Å for O, 0.7 Å for Al and 0.8 Å for Ge", "note": "The lattice lengths are the unstrained crystal's, and the bare levels the strained film's.", "hse06_gap_eV": 5.66, "r2scan_rvv10_gap_without_spin_orbit_coupling_eV": 4.42, "spin_orbit_coupling_included": true, "bare_ionisation_energy_eV": 9.15, "bare_electron_affinity_eV": 3.5}, "fit": "2 cells of Al₂Ge₂O₇(11-1) on 4 of CsAu(110), with [1-10] along [1-12], in 100.3 Å² and 240 atoms; the film is strained by +4.9% and −4.1% in the plane and −0.5% along its normal", "values": {"valence_offset_eV": -4.15, "conduction_offset_eV": 0.44, "work_of_separation_J_per_m2": 0.46, "shortest_distance_across_A": 2.42, "interface_dipole_eV": 1.58, "alignment": "straddling (type I), with the lower conduction edge in CsAu and the higher valence edge in CsAu"}, "standard_errors": {}, "definitions": {"valence_offset_eV": "The film's valence edge less the substrate's.", "conduction_offset_eV": "The film's conduction edge less the substrate's.", "work_of_separation_J_per_m2": "The energy to part the interface into two relaxed slabs, with the film still strained.", "shortest_distance_across_A": "The shortest distance between an atom of the substrate and one of the film.", "interface_dipole_eV": "How far joining raises the film's levels against the substrate's, from where a common vacuum level puts them."}, "search": ["the learned potential PET-MAD, with D3's dispersion, relaxed 32 placings, and has a work of separation of 0.58 J/m² for this one", "CsAu ends, before relaxing and in one cell of its face, in CsAu, CsAu at 3.0 Å", "Al₂Ge₂O₇ ends, before relaxing and in one cell of its face, in AlO₃, AlO at 0.7 Å, Ge₂ at 1.2 Å, O₃ at 1.8 Å"], "other_endings": [], "bonding": "shortest distance across 2.42 Å (Al–Au, the film's atom first); contacts within 1.17 times their covalent radii and 0.7 Å of both atoms' shortest: Al–Au 1.0 per nm² at 2.42 Å, O–Cs 6.0 per nm² at 3.05–3.36 Å, Al–Cs 1.0 per nm² at 3.65 Å, Ge–Cs 1.0 per nm² at 3.74 Å", "structure": {"cell_A": [[8.42, 5.953, 0.0], [-8.42, 5.953, 0.0], [0.0, 0.0, 56.0]], "symbols": "Cs Au Cs Au Cs Au Cs Au Cs Au Cs Au Cs Au Cs Au Cs Au Cs Au Cs Au Cs Au Cs Au Cs Au Cs Au Cs Au Cs Au Cs Au Cs Au Cs Au Cs Au Cs Au Cs Au Cs Au Cs Au Cs Au Cs Au Cs Au Cs Au Cs Au Cs Au Cs Au O O O Al O Al Ge Ge O O O O O O Ge Ge Al O Al O O O O O O Al O Al Ge Ge O O O O O O Ge Ge Al O Al O O O O O O Al O Al Ge Ge O O O O O O Ge Ge Al O Al O O O O O O Al O Al Ge Ge O O O O O O Ge Ge Al O Al O O O O O O Al O Al Ge Ge O O O O O O Ge Ge Al O Al O O O O O O Al O Al Ge Ge O O O O O O Ge Ge Al O Al O O O O O O Al O Al Ge Ge O O O O O O Ge Ge Al O Al O O O O O O Al O Al Ge Ge O O O O O O Ge Ge Al O Al O O O", "substrate_atoms": 64, "positions_from_the_learned_potential_A": [[-4.21, 8.93, 6.73], [-2.11, 5.95, 6.91], [-4.21, 5.95, 9.78], [-2.11, 8.93, 9.69], [-4.21, 8.93, 12.71], [-2.1, 5.95, 12.71], [-4.21, 5.95, 15.68], [-2.1, 8.93, 15.68], [-4.21, 8.93, 18.66], [-2.1, 5.95, 18.66], [-4.21, 5.95, 21.64], [-2.1, 8.93, 21.64], [4.2, 2.99, 24.53], [-2.11, 6.02, 24.61], [-4.13, 6.23, 27.73], [-1.99, 8.9, 27.14], [0.0, 2.98, 6.73], [-6.32, 5.95, 6.91], [-0.0, 0.0, 9.78], [2.1, 2.98, 9.69], [0.0, 2.98, 12.71], [-6.31, 5.95, 12.71], [0.0, 0.0, 15.68], [2.1, 2.98, 15.68], [0.0, 2.98, 18.66], [-6.31, 5.95, 18.66], [0.0, 0.0, 21.64], [2.1, 2.98, 21.64], [-0.15, 3.01, 24.62], [-6.3, 5.99, 24.59], [-8.39, 5.97, 27.64], [2.01, 2.95, 27.17], [0.0, 8.93, 6.73], [2.1, 5.95, 6.91], [-0.0, 5.95, 9.78], [2.1, 8.93, 9.69], [-0.0, 8.93, 12.71], [2.1, 5.95, 12.71], [0.0, 5.95, 15.68], [2.1, 8.93, 15.68], [-0.0, 8.93, 18.66], [2.1, 5.95, 18.66], [0.0, 5.95, 21.64], [2.1, 8.93, 21.64], [0.15, 8.89, 24.6], [2.13, 5.89, 24.66], [0.08, 6.08, 27.97], [3.19, 8.89, 28.07], [-4.21, 2.98, 6.73], [6.31, 5.95, 6.91], [4.21, 5.95, 9.78], [-2.11, 2.98, 9.69], [4.21, 8.93, 12.71], [6.31, 5.95, 12.71], [4.21, 5.95, 15.68], [-2.1, 2.98, 15.68], [4.21, 8.93, 18.66], [6.31, 5.95, 18.66], [4.21, 5.95, 21.64], [-2.1, 2.98, 21.64], [4.2, 8.9, 24.55], [6.32, 5.89, 24.6], [4.32, 5.49, 28.01], [-2.48, 2.99, 27.45], [-4.77, 6.19, 49.26], [0.42, 0.78, 49.13], [5.63, 7.3, 49.27], [-6.3, 6.78, 48.49], [2.47, 8.23, 49.05], [4.19, 8.11, 48.55], [-1.22, 0.98, 48.51], [-3.4, 5.43, 48.47], [-3.87, 3.81, 47.84], [3.16, 5.36, 47.52], [-6.33, 5.94, 47.01], [6.77, 5.44, 47.5], [-3.38, 6.2, 46.89], [4.31, 7.63, 46.79], [3.52, 6.22, 46.09], [1.55, 10.55, 46.15], [-3.84, 3.28, 45.96], [-2.2, 3.68, 45.43], [6.75, 5.31, 45.59], [-5.42, 3.99, 45.33], [-4.01, 8.29, 45.22], [4.84, 5.35, 45.24], [-6.05, 6.84, 44.47], [6.91, 6.86, 44.53], [4.27, 8.23, 44.28], [4.66, 3.83, 44.21], [-3.24, 5.81, 43.97], [2.7, 9.06, 43.69], [5.7, 7.6, 43.42], [-4.81, 6.16, 43.38], [-5.46, 4.65, 42.77], [-1.88, 3.03, 42.78], [4.77, 3.63, 42.5], [5.28, 6.5, 42.19], [-4.9, 7.09, 41.92], [2.88, 8.45, 41.92], [-1.98, 3.96, 41.31], [0.15, 11.45, 41.28], [-5.28, 4.04, 41.0], [-3.55, 4.31, 40.72], [5.4, 6.29, 40.48], [-6.84, 4.87, 40.41], [7.34, 6.28, 40.25], [3.45, 6.3, 40.18], [5.26, 4.76, 39.53], [5.59, 7.76, 39.46], [2.93, 9.18, 39.3], [-0.89, 1.8, 39.23], [-4.58, 6.75, 38.99], [1.36, 10.0, 38.71], [4.36, 8.55, 38.43], [-1.94, 10.08, 38.4], [-6.8, 5.6, 37.79], [-3.22, 3.97, 37.8], [-0.79, 1.59, 37.52], [3.94, 7.44, 37.2], [6.39, 5.06, 36.93], [1.54, 9.39, 36.94], [-3.32, 4.9, 36.33], [7.22, 6.44, 36.29], [-6.62, 4.99, 36.02], [-4.89, 5.25, 35.74], [4.03, 7.25, 35.49], [-3.97, 8.82, 35.42], [6.02, 7.19, 35.14], [-2.11, 4.21, 35.21], [3.87, 5.69, 34.56], [4.27, 8.66, 34.31], [1.54, 10.05, 34.32], [-2.24, 2.77, 34.1], [-1.7, 10.41, 34.2], [-4.23, 7.91, 33.77], [3.01, 9.57, 33.44], [5.2, 4.97, 33.64], [4.43, 3.55, 32.91], [-4.65, 5.1, 32.97], [-2.18, 2.75, 32.14], [2.6, 8.74, 32.01], [5.43, 5.95, 32.23], [-4.22, 7.39, 31.83], [-4.66, 5.75, 31.35], [5.85, 7.23, 31.15], [-3.89, 9.04, 31.19], [-6.3, 5.84, 30.64], [2.62, 8.25, 30.37], [-1.03, 0.75, 30.4], [4.35, 7.47, 30.27], [-3.33, 4.98, 30.44], [-0.56, 9.17, 49.26], [4.63, 3.76, 49.13], [1.42, 4.32, 49.27], [-2.09, 9.76, 48.49], [-1.74, 5.25, 49.05], [-0.02, 5.13, 48.55], [2.99, 3.96, 48.51], [0.81, 8.4, 48.47], [0.34, 6.78, 47.84], [-1.05, 2.39, 47.52], [-2.12, 8.91, 47.01], [2.56, 2.46, 47.5], [0.83, 9.18, 46.89], [0.1, 4.65, 46.79], [-0.68, 3.24, 46.09], [-2.66, 7.57, 46.15], [0.37, 6.26, 45.96], [2.01, 6.65, 45.43], [2.54, 2.33, 45.59], [-1.21, 6.96, 45.33], [0.2, 11.27, 45.22], [0.63, 2.37, 45.24], [-1.84, 9.82, 44.47], [2.7, 3.88, 44.53], [0.06, 5.26, 44.28], [0.45, 0.86, 44.21], [0.97, 8.79, 43.97], [-1.51, 6.08, 43.69], [1.49, 4.63, 43.42], [-0.6, 9.14, 43.38], [-1.25, 7.63, 42.77], [2.33, 6.01, 42.78], [0.56, 0.65, 42.5], [1.07, 3.52, 42.19], [-0.69, 10.07, 41.92], [-1.33, 5.47, 41.92], [2.23, 6.94, 41.31], [-4.06, 8.47, 41.28], [-1.07, 7.02, 41.0], [0.66, 7.29, 40.72], [1.19, 3.31, 40.48], [-2.63, 7.84, 40.41], [3.13, 3.3, 40.25], [-0.76, 3.32, 40.18], [1.05, 1.79, 39.53], [1.38, 4.79, 39.46], [-1.28, 6.2, 39.3], [3.32, 4.78, 39.23], [-0.37, 9.73, 38.99], [-2.85, 7.02, 38.71], [0.15, 5.57, 38.43], [-6.15, 7.1, 38.4], [-2.59, 8.57, 37.79], [0.99, 6.95, 37.8], [3.42, 4.57, 37.52], [-0.27, 4.47, 37.2], [2.18, 2.08, 36.93], [-2.67, 6.41, 36.94], [0.89, 7.88, 36.33], [3.02, 3.46, 36.29], [-2.41, 7.96, 36.02], [-0.68, 8.23, 35.74], [-0.18, 4.25, 35.51], [-8.18, 5.81, 35.43], [1.76, 4.18, 35.23], [2.12, 7.26, 35.16], [-0.34, 2.81, 34.37], [0.05, 5.8, 34.59], [-2.65, 7.18, 34.33], [1.94, 5.68, 34.23], [-5.91, 7.55, 34.18], [-0.05, 10.8, 33.79], [-1.17, 6.57, 33.57], [0.99, 1.98, 33.54], [0.21, 0.5, 32.96], [-0.4, 7.85, 32.71], [1.84, 5.36, 32.51], [-1.75, 5.28, 32.64], [1.18, 2.56, 31.9], [-0.02, 10.33, 31.87], [-0.52, 8.75, 31.21], [1.52, 4.17, 31.28], [-8.0, 6.02, 31.25], [-2.19, 8.96, 30.63], [-1.77, 4.37, 31.23], [3.09, 3.88, 30.44], [-0.09, 4.47, 30.51], [0.76, 8.14, 30.15]], "relaxed_positions_A": [[-4.21, 8.93, 6.73], [-2.11, 5.95, 6.91], [-4.21, 5.95, 9.78], [-2.11, 8.93, 9.69], [-4.21, 8.93, 12.71], [-2.1, 5.95, 12.71], [-4.21, 5.95, 15.68], [-2.1, 8.93, 15.68], [-4.21, 8.93, 18.66], [-2.1, 5.95, 18.66], [-4.21, 5.95, 21.64], [-2.1, 8.93, 21.64], [4.19, 3.0, 24.55], [-2.1, 6.0, 24.68], [-4.15, 6.33, 27.65], [-1.92, 8.97, 27.29], [0.0, 2.98, 6.73], [-6.32, 5.95, 6.91], [-0.0, 0.0, 9.78], [2.1, 2.98, 9.69], [0.0, 2.98, 12.71], [-6.31, 5.95, 12.71], [0.0, 0.0, 15.68], [2.1, 2.98, 15.68], [0.0, 2.98, 18.66], [-6.31, 5.95, 18.66], [0.0, 0.0, 21.64], [2.1, 2.98, 21.64], [-0.07, 3.02, 24.58], [-6.28, 5.96, 24.64], [-8.38, 6.01, 27.58], [1.93, 3.01, 27.36], [0.0, 8.93, 6.73], [2.1, 5.95, 6.91], [-0.0, 5.95, 9.78], [2.1, 8.93, 9.69], [0.0, 8.93, 12.71], [2.1, 5.95, 12.71], [0.0, 5.95, 15.68], [2.1, 8.93, 15.68], [0.0, 8.93, 18.66], [2.1, 5.95, 18.66], [0.0, 5.95, 21.64], [2.1, 8.93, 21.64], [0.07, 8.91, 24.53], [2.13, 5.95, 24.74], [0.05, 6.06, 27.83], [3.46, 9.03, 28.23], [-4.21, 2.98, 6.73], [6.31, 5.95, 6.91], [4.21, 5.95, 9.78], [-2.11, 2.98, 9.69], [4.21, 8.93, 12.71], [6.31, 5.95, 12.71], [4.21, 5.95, 15.68], [-2.1, 2.98, 15.68], [4.21, 8.93, 18.66], [6.31, 5.95, 18.66], [4.21, 5.95, 21.64], [-2.1, 2.98, 21.64], [4.22, 8.91, 24.58], [6.32, 5.92, 24.66], [4.28, 5.6, 27.8], [-2.29, 3.13, 27.58], [-4.78, 6.18, 49.22], [0.41, 0.77, 49.09], [5.62, 7.29, 49.23], [-6.31, 6.77, 48.45], [2.46, 8.21, 49.0], [4.18, 8.1, 48.5], [-1.23, 0.97, 48.47], [-3.41, 5.41, 48.42], [-3.88, 3.79, 47.8], [3.15, 5.35, 47.48], [-6.34, 5.93, 46.97], [6.76, 5.43, 47.46], [-3.39, 6.19, 46.84], [4.3, 7.62, 46.75], [3.52, 6.2, 46.04], [1.54, 10.53, 46.11], [-3.85, 3.27, 45.92], [-2.21, 3.66, 45.39], [6.74, 5.3, 45.55], [-5.43, 3.97, 45.29], [-4.02, 8.28, 45.18], [4.83, 5.34, 45.2], [-6.06, 6.83, 44.43], [6.9, 6.85, 44.49], [4.26, 8.22, 44.24], [4.65, 3.82, 44.17], [-3.25, 5.8, 43.93], [2.69, 9.04, 43.65], [5.69, 7.59, 43.37], [-4.82, 6.15, 43.34], [-5.47, 4.64, 42.73], [-1.89, 3.02, 42.74], [4.76, 3.61, 42.46], [5.28, 6.49, 42.14], [-4.91, 7.08, 41.87], [2.87, 8.43, 41.88], [-1.99, 3.95, 41.27], [0.14, 11.44, 41.23], [-5.29, 4.03, 40.96], [-3.56, 4.3, 40.68], [5.39, 6.28, 40.44], [-6.85, 4.86, 40.37], [7.33, 6.27, 40.21], [3.44, 6.29, 40.13], [5.25, 4.75, 39.49], [5.58, 7.75, 39.42], [2.92, 9.16, 39.26], [-0.9, 1.79, 39.18], [-4.59, 6.74, 38.95], [1.35, 9.98, 38.66], [4.35, 8.53, 38.39], [-1.95, 10.07, 38.36], [-6.81, 5.58, 37.75], [-3.23, 3.96, 37.75], [-0.79, 1.58, 37.48], [3.93, 7.43, 37.16], [6.38, 5.05, 36.89], [1.53, 9.38, 36.9], [-3.33, 4.89, 36.29], [7.22, 6.42, 36.25], [-6.63, 4.97, 35.98], [-4.9, 5.24, 35.7], [4.04, 7.24, 35.44], [-3.97, 8.82, 35.4], [6.02, 7.2, 35.14], [-2.12, 4.18, 35.18], [3.87, 5.66, 34.57], [4.26, 8.65, 34.28], [1.53, 10.02, 34.3], [-2.26, 2.76, 34.02], [-1.7, 10.38, 34.23], [-4.24, 7.89, 33.71], [2.98, 9.54, 33.39], [5.2, 4.95, 33.64], [4.45, 3.55, 32.88], [-4.69, 5.08, 32.93], [-2.2, 2.76, 32.09], [2.56, 8.66, 32.01], [5.55, 6.07, 32.4], [-4.25, 7.38, 31.83], [-4.69, 5.73, 31.3], [5.82, 7.2, 31.13], [-3.91, 9.03, 31.15], [-6.33, 5.84, 30.63], [2.58, 8.22, 30.34], [-1.06, 0.72, 30.39], [4.29, 7.33, 30.31], [-3.33, 5.03, 30.42], [-0.57, 9.16, 49.22], [4.62, 3.74, 49.09], [1.41, 4.31, 49.23], [-2.1, 9.75, 48.45], [-1.75, 5.24, 49.0], [-0.03, 5.12, 48.5], [2.98, 3.94, 48.47], [0.8, 8.39, 48.42], [0.33, 6.77, 47.8], [-1.06, 2.37, 47.48], [-2.13, 8.9, 46.97], [2.55, 2.45, 47.46], [0.82, 9.17, 46.84], [0.09, 4.64, 46.75], [-0.69, 3.23, 46.04], [-2.67, 7.56, 46.11], [0.36, 6.24, 45.92], [2.0, 6.64, 45.39], [2.53, 2.32, 45.55], [-1.22, 6.95, 45.29], [0.19, 11.25, 45.18], [0.62, 2.36, 45.2], [-1.85, 9.8, 44.43], [2.69, 3.87, 44.49], [0.05, 5.24, 44.24], [0.44, 0.84, 44.17], [0.96, 8.77, 43.93], [-1.52, 6.07, 43.65], [1.48, 4.61, 43.37], [-0.61, 9.12, 43.34], [-1.26, 7.62, 42.73], [2.32, 5.99, 42.74], [0.55, 0.64, 42.46], [1.07, 3.51, 42.14], [-0.7, 10.06, 41.87], [-1.34, 5.46, 41.88], [2.22, 6.93, 41.27], [-4.07, 8.46, 41.23], [-1.08, 7.01, 40.96], [0.65, 7.27, 40.68], [1.18, 3.3, 40.44], [-2.64, 7.83, 40.37], [3.12, 3.29, 40.21], [-0.77, 3.31, 40.13], [1.04, 1.77, 39.49], [1.37, 4.77, 39.42], [-1.29, 6.19, 39.26], [3.31, 4.76, 39.18], [-0.38, 9.72, 38.95], [-2.86, 7.01, 38.66], [0.14, 5.56, 38.39], [-6.16, 7.09, 38.36], [-2.6, 8.56, 37.75], [0.98, 6.94, 37.75], [3.42, 4.56, 37.48], [-0.27, 4.45, 37.16], [2.17, 2.07, 36.89], [-2.68, 6.4, 36.9], [0.88, 7.87, 36.29], [3.01, 3.45, 36.25], [-2.42, 7.95, 35.98], [-0.69, 8.22, 35.7], [-0.2, 4.23, 35.46], [-8.18, 5.8, 35.41], [1.74, 4.18, 35.22], [2.12, 7.25, 35.13], [-0.35, 2.79, 34.34], [0.03, 5.8, 34.58], [-2.67, 7.14, 34.3], [1.93, 5.67, 34.2], [-5.91, 7.59, 34.17], [-0.06, 10.76, 33.73], [-1.19, 6.54, 33.52], [0.98, 1.97, 33.49], [0.24, 0.46, 32.94], [-0.43, 7.86, 32.71], [1.82, 5.33, 32.5], [-1.74, 5.22, 32.64], [1.15, 2.56, 31.86], [-0.05, 10.3, 31.85], [-0.53, 8.72, 31.17], [1.5, 4.17, 31.23], [-8.03, 5.99, 31.21], [-2.21, 8.94, 30.64], [-1.78, 4.37, 31.16], [3.09, 3.89, 30.44], [-0.1, 4.49, 30.48], [0.73, 8.1, 30.13]], "largest_force_eV_per_A": 0.031}, "notes_on_the_results": {"warnings": ["The joined cell has rearranged, moving an atom of Au in CsAu by 1.5 Å, and another search could end elsewhere.", "Alone, the slab of Al₂Ge₂O₇ has rearranged, moving an atom of Al by 1.2 Å. Its bare levels are that slab's, and the work is measured against it."]}, "run_times": ["structure search with the learned potential PET-MAD and D3 (240 atoms): 932 s on 16 vCPUs (AMD EPYC).", "r²SCAN+rVV10 potentials and edges of a bulk crystal in our DFT code, 2 runs (2 to 22 atoms): 4 to 6 s each on 16 vCPUs (AMD EPYC).", "HSE06 band edges of a bulk crystal in our DFT code (2 atoms): 5 s on 16 vCPUs (AMD EPYC).", "HSE06 band edges of a bulk crystal in our DFT code (22 atoms): 12 s on 60 vCPUs (AMD EPYC).", "r²SCAN+rVV10 relaxation of a slab in our DFT code, 3 runs (64 to 240 atoms): 112 to 1,092 s each on 16 vCPUs (Intel Xeon).", "r²SCAN+rVV10 single point of a slab in our DFT code, 3 runs (64 to 240 atoms): 39 to 236 s each on 16 vCPUs (Intel Xeon)."]}